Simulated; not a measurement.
{"formula": "BaTi12S16", "space_group": "Cm", "property": "plasma frequency and Fermi velocity", "method": {"name": "r²SCAN", "program": "The DFT code and BoltzTraP2 26.3.1", "known_error": "In our tests on 28 metals, its plasma frequencies missed the measured ones by 13% in the median and were mostly too high, most of all in the magnets Fe and FeSn, at 1.7 and 2.6 times the measured."}, "notes": ["BoltzTraP2 interpolated the bands from 15806 irreducible k-points. The sums over the Fermi surface are at 300 K, without spin–orbit coupling. The plasma frequency is Drude's, unscreened. All electrons are taken to have one mean free path λ, which isn't calculated. Correlations that make electrons heavier are left out."], "values": {"plasma_frequency_eV": 1.96, "rms_fermi_velocity_1e5_m_per_s": 2.43, "resistivity_times_mean_free_path_1e-16_ohm_m2": 35.7, "lowest_plasma_frequency_eV": 1.79, "highest_plasma_frequency_eV": 2.21, "resistivity_times_mean_free_path_along_best_axis_1e-16_ohm_m2": 28.9, "resistivity_times_mean_free_path_along_worst_axis_1e-16_ohm_m2": 41.2}, "structure": {"cell": {"a": 18.901, "b": 6.858, "c": 9.451, "beta": 120}, "sites": [["Ba", "2a", -0.0004, 0, 0], ["Ti", "2a", 0.0673, 0, 0.4877], ["Ti", "2a", 0.1771, 0, 0.8644], ["Ti", "2a", 0.2565, 0, 0.6482], ["Ti", "2a", 0.5676, 0, 0.4862], ["Ti", "2a", 0.675, 0, 0.8628], ["Ti", "2a", 0.7552, 0, 0.6446], ["Ti", "4b", 0.2452, 0.2527, 0.3551], ["Ti", "4b", 0.3216, 0.247, 0.1335], ["Ti", "4b", 0.4323, 0.2482, 0.5079], ["S", "2a", 0.0239, 0, 0.6892], ["S", "2a", 0.1553, 0, 0.3585], ["S", "2a", 0.3218, 0, 0.9515], ["S", "2a", 0.3327, 0, 0.3326], ["S", "2a", 0.5235, 0, 0.6887], ["S", "2a", 0.6541, 0, 0.3552], ["S", "2a", 0.8198, 0, 0.9504], ["S", "2a", 0.8334, 0, 0.3317], ["S", "4b", 0.1664, 0.25, 0.6656], ["S", "4b", 0.1758, 0.2495, 0.0467], ["S", "4b", 0.3475, 0.2506, 0.6465], ["S", "4b", 0.4758, 0.2502, 0.3034]], "relaxed_in": "r²SCAN", "starting_structure": "a guess, made by putting other elements into another crystal's structure, and relaxing or resizing it with learned potentials"}, "ground_state": {"method": "r²SCAN", "program": "dft", "energy_above_hull_meV_per_atom": 0, "magnetic_order": "none"}, "notes_on_the_results": {"notes": ["The plasma frequency is 2.21 eV along b, 1.86 at 11° from the normal to the ab plane and 1.79 at 11° from a, with a root mean square of 1.96. On their own k-mesh, these sums have 0.46 states per eV and atom at the Fermi level.", "The resistivity times λ is 28.9 × 10⁻¹⁶ Ω m² along b, 39.9 normal to the ab plane and 41.2 along a, with a harmonic mean of 35.7."]}, "run_times": {"this_property": ["r²SCAN single point with band energies, 37 runs (29 atoms, 96 k-points): from 30 s (bands at 40 k-points) to 8.3 min (bands at 929 k-points) on 16 vCPUs, summing to 2.8 h.", "BoltzTraP2, band interpolation and Boltzmann transport, 5 runs (29 atoms): from 3 s (11 bands, 296 irreducible k-points) to 21 s (12 bands, 2,240 irreducible k-points) on 4 vCPUs (Intel Xeon), summing to 37 s.", "BoltzTraP2, band interpolation and Boltzmann transport, 2 runs (29 atoms, 12 bands): 1.7 min (6,582 irreducible k-points) and 15 min (15,806 irreducible k-points) on 32 vCPUs.", "Together these used 54 vCPU-hours."]}}